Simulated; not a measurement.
{"material": "P6/mmm SrPd₅(11-21) on P6₃mc AlN(10-10)", "family": "metals on semiconductors and insulators", "design": {"substrate": "AlN", "film": "SrPd5", "fit": 1}, "method": "One abrupt interface between two stoichiometric slabs in vacuum, at 0 K, with the film strained to the substrate. Indices are on the axes of each space group's standard setting. Each crystal was relaxed beforehand in r²SCAN+rVV10 in VASP. The learned potential PET-MAD ranked its faces and endings, and with D3 chose the arrangement, and but for magnetic metals and some other magnets set the film's thinning and inner displacements and each slab's far face, which DFT holds as they are. r²SCAN+rVV10 in our DFT code (PAW, 480 eV, dipole correction) relaxed up to 6 Å on each side of the interface, and the same atoms of each slab alone, for up to three pairs of endings. The values are those of the pair with the highest work of separation less the cost of its two cuts, which is the potential's less what the bare slabs gain in DFT. Band edges are those of the unstrained bulk crystals in HSE06, plus any spin–orbit shift from r²SCAN in VASP, lined up by the atoms' potentials in each slab's middle, and followed to the interface along any field there.", "check_against_measurements": {"summary": "The barriers were compared with published measurements on 249 pairs, whatever face was measured and with a pair's two barriers related by its measured gap, and were 0.45 eV off for electrons and 0.53 for holes (root mean square), with the largest misses on wide gaps. Their differences between two substrates under one metal beat predicting none, though for electrons only narrowly without the gaps of over 5 eV, but those between two metals on one substrate didn't: they were 0.44 eV off against 0.38, though 70% of those measured at 0.2 eV or more had the right sign. The works were compared with those of 62 pairs, mostly from liquid drops on ceramics or glass and then raised by 28% (the median by which the solid metals' calculated surface energies exceed their liquids' measured surface tensions), and were 0.76 J/m² too high on average, most of all on nitrides, SiC and diamond, and their differences were worse than predicting none (1.04 against 0.54 J/m²). The dipole is unchecked. Where two metals' barriers were calculated to differ by 0.65 eV or more, the measured difference was typically a third of that, so a ranking of metals is the calculation's, and may not hold in real contacts. The 25 electron barriers that were calculated at 0.6 eV or less, with 1.5 eV or more for holes, were 0.5 eV too low on average. About a fifth of the library was added after this comparison: most of its magnets, ordered alloys and semimetals, every crystal of over 24 atoms, and those with Pr, Nd or a noble gas. Eleven electron barriers with those metals, seven of them Cr's, were then 0.77 eV off, or 0.43 without Cr on BN, which was 2.2 eV too low. Three more were stopped unfinished.", "properties": {"electron barrier": {"bar": "missed, with an error in a change of substrate of 0.63 eV, against a bar of 0.40 and 1.31 for predicting no change", "least_change_taken_as_resolved": "0.65 eV"}, "hole barrier": {"bar": "missed, with an error in a change of substrate of 0.80 eV, against a bar of 0.40 and 1.71 for predicting no change", "least_change_taken_as_resolved": "0.8 eV"}}, "failed": {"a barrier's change between two metals on one substrate": "an error of 0.44 eV, against a bar of 0.40 and 0.38 for predicting no change", "work of separation": "an error in a change of 1.04 J/m², against a bar of 0.45 and 0.54 for predicting no change"}}, "known_limit": "Against measurements of liquid metals on crystals with a gap, this method's works of separation did worse than predicting no change. They are those of ideal, clean faces, and can be many times the measured ones, above all on diamond, SiC and nitrides.", "warnings": ["Nothing tests how far the two crystals would react in time, or whether this interface could be grown. Other faces, endings or oxygen contents can give very different values."], "substrate": {"formula": "AlN", "space_group": "P6_3mc", "lattice_lengths_A": [3.102, 3.102, 4.972], "face": "(10-10)", "cells_in_the_ending": 1, "outer_planes_before_relaxing": "AlN, AlN at 0.9 Å, AlN at 2.7 Å", "on_the_relaxed_bare_face": "each element's outermost atom lies at a depth of 0.0 Å for N and 0.2 Å for Al", "hse06_gap_eV": 5.64, "r2scan_rvv10_gap_without_spin_orbit_coupling_eV": 4.88, "spin_orbit_coupling_included": false, "bare_ionisation_energy_eV": 6.85, "bare_electron_affinity_eV": 1.21}, "film": {"formula": "SrPd5", "space_group": "P6/mmm", "lattice_lengths_A": [5.387, 5.387, 4.39], "face": "(11-21)", "cells_in_the_ending": 1, "outer_planes_before_relaxing": "SrPd₄, Pd at 1.1 Å, SrPd₄ at 2.3 Å", "on_the_relaxed_bare_face": "each element's outermost atom lies at a depth of 0.0 Å for Pd and 0.1 Å for Sr", "note": "The lattice lengths are the unstrained crystal's, and the bare levels the strained film's.", "bare_work_function_eV": 4.11}, "fit": "2 cells of SrPd₅(11-21) on 6 of AlN(10-10), with [1-100] along [1-210], in 92.5 Å² and 240 atoms; the film is strained by −0.3% and −3.5% in the plane and +2.2% along its normal", "values": {"electron_barrier_eV": 3.4, "hole_barrier_eV": 2.24, "work_of_separation_J_per_m2": 2.36, "shortest_distance_across_A": 2.08, "interface_dipole_eV": -0.5}, "standard_errors": {"work_of_separation_J_per_m2": 0.07, "electron_barrier_eV": 0.05, "hole_barrier_eV": 0.05, "interface_dipole_eV": 0.09, "shortest_distance_across_A": 0.02}, "definitions": {"electron_barrier_eV": "The substrate's conduction edge less the Fermi level.", "hole_barrier_eV": "The Fermi level less the substrate's valence edge.", "work_of_separation_J_per_m2": "The energy to part the interface into two relaxed slabs, with the film still strained.", "shortest_distance_across_A": "The shortest distance between an atom of the substrate and one of the film.", "interface_dipole_eV": "How far joining raises the film's levels against the substrate's, from where a common vacuum level puts them.", "standard_errors": "Rough allowances for tied endings, a field in a slab, charge in r²SCAN's bands or a semimetal's gap on the k-mesh. They aren't statistical, and leave out the method's own error."}, "search": ["the learned potential PET-MAD, with D3's dispersion, relaxed 32 placings of 2 pairs of endings, and has a work of separation of 2.42 J/m² for this one", "AlN ends, before relaxing and in one cell of its face, in AlN, AlN at 0.9 Å, AlN at 2.7 Å", "SrPd₅ ends, before relaxing and in one cell of its face, in SrPd₄, Pd at 1.1 Å, SrPd₄ at 2.3 Å"], "other_endings": ["in the same DFT with SrPd₅ ending in Pd, SrPd₄ at 1.1 Å, Pd at 2.3 Å, which ranks 0.15 J/m² behind: electron barrier 3.50 eV, hole barrier 2.15 eV, dipole −0.31 eV and work of separation 2.21 J/m², with a bare work function of 4.40 eV for SrPd₅ and Pd–N nearest across (its joined cell's furthest atom, of Pd, moved 0.80 Å)", "another pair of endings ties with the first, in this ranking or in the potential's alone, so its values could have come first"], "bonding": "shortest distance across 2.08 Å (Pd–N, the film's atom first); contacts within 1.17 times their covalent radii and 0.7 Å of both atoms' shortest: Pd–N 4.3 per nm² at 2.08–2.12 Å, Pd–Al 6.5 per nm² at 2.42–2.71 Å, Sr–N 2.2 per nm² at 2.51 Å", "structure": {"cell_A": [[9.305, 0.0, 0.0], [0.0, 9.944, 0.0], [0.0, 0.0, 44.8]], "symbols": "Al N Al N Al N Al N Al N Al N Al N Al N Al N Al N Al N Al N Al N Al N Al N Al N Al N Al N Al N Al N Al N Al N Al N Al N Al N Al N Al N Al N Al N Al N Al N Al N Al N Al N Al N Al N Al N Al N Al N Al N Al N Al N Al N Al N Al N Al N Al N Al N Al N Al N Al N Al N Al N Al N Al N Al N Al N Al N Al N Al N Al N Al N Al N Al N Al N Al N Al N Al N Al N Al N Al N Al N Al N Al N Al N Al N Al N Al N Al N Al N Al N Al N Al N Al N Pd Sr Pd Pd Pd Pd Pd Sr Pd Pd Pd Pd Pd Sr Pd Pd Pd Pd Pd Sr Pd Pd Pd Pd Pd Sr Pd Pd Pd Pd Pd Sr Pd Pd Pd Pd Pd Sr Pd Pd Pd Pd Pd Sr Pd Pd Pd Pd Pd Sr Pd Pd Pd Pd Pd Sr Pd Pd Pd Pd Pd Sr Pd Pd Pd Pd Pd Sr Pd Pd Pd Pd", "substrate_atoms": 168, "positions_from_the_learned_potential_A": [[3.1, 4.84, 6.73], [3.1, 3.09, 6.53], [1.55, 2.5, 7.3], [1.55, 0.6, 7.36], [1.55, 4.95, 9.21], [1.55, 3.06, 9.17], [9.3, 2.49, 10.05], [9.3, 0.59, 10.06], [3.1, 4.96, 11.85], [3.1, 3.07, 11.85], [1.55, 2.48, 12.75], [1.55, 0.58, 12.75], [1.55, 4.96, 14.54], [1.55, 3.07, 14.54], [0.0, 2.48, 15.43], [0.0, 0.58, 15.43], [3.1, 4.96, 17.22], [3.1, 3.07, 17.22], [1.55, 2.48, 18.12], [1.55, 0.58, 18.12], [1.54, 4.97, 19.91], [1.56, 3.07, 19.91], [0.0, 2.47, 20.77], [0.01, 0.58, 20.79], [3.09, 4.95, 22.61], [3.08, 3.08, 22.62], [1.52, 2.46, 23.46], [1.59, 0.63, 23.43], [3.1, 9.81, 6.73], [3.1, 8.06, 6.53], [1.55, 7.48, 7.3], [1.55, 5.58, 7.36], [1.55, 9.92, 9.21], [1.55, 8.04, 9.17], [9.3, 7.46, 10.05], [9.3, 5.56, 10.06], [3.1, 9.94, 11.85], [3.1, 8.04, 11.85], [1.55, 7.45, 12.75], [1.55, 5.55, 12.75], [1.55, 9.94, 14.54], [1.55, 8.04, 14.54], [0.0, 7.45, 15.43], [0.0, 5.55, 15.43], [3.1, 9.94, 17.22], [3.1, 8.04, 17.22], [1.55, 7.45, 18.12], [1.55, 5.55, 18.12], [1.56, 9.94, 19.9], [1.56, 8.04, 19.91], [9.3, 7.44, 20.77], [9.3, 5.55, 20.78], [3.1, 0.01, 22.58], [3.08, 8.06, 22.63], [1.52, 7.4, 23.41], [1.52, 5.56, 23.4], [6.2, 4.84, 6.73], [6.2, 3.09, 6.53], [4.65, 2.5, 7.3], [4.65, 0.6, 7.36], [4.65, 4.95, 9.21], [4.65, 3.06, 9.17], [3.1, 2.49, 10.05], [3.1, 0.59, 10.06], [6.2, 4.96, 11.85], [6.2, 3.07, 11.85], [4.65, 2.48, 12.75], [4.65, 0.58, 12.75], [4.65, 4.96, 14.54], [4.65, 3.07, 14.54], [3.1, 2.48, 15.43], [3.1, 0.58, 15.43], [6.2, 4.96, 17.22], [6.2, 3.07, 17.22], [4.65, 2.48, 18.12], [4.65, 0.58, 18.12], [4.64, 4.97, 19.91], [4.65, 3.07, 19.93], [3.1, 2.47, 20.8], [3.12, 0.58, 20.79], [6.21, 4.99, 22.58], [6.23, 3.09, 22.63], [4.65, 2.47, 23.44], [4.66, 0.6, 23.42], [6.2, 9.81, 6.73], [6.2, 8.06, 6.53], [4.65, 7.48, 7.3], [4.65, 5.58, 7.36], [4.65, 9.92, 9.21], [4.65, 8.04, 9.17], [3.1, 7.46, 10.05], [3.1, 5.56, 10.06], [6.2, 9.94, 11.85], [6.2, 8.04, 11.85], [4.65, 7.45, 12.75], [4.65, 5.55, 12.75], [4.65, 9.94, 14.54], [4.65, 8.04, 14.54], [3.1, 7.45, 15.43], [3.1, 5.55, 15.43], [6.2, 9.94, 17.22], [6.2, 8.04, 17.22], [4.65, 7.45, 18.12], [4.65, 5.55, 18.12], [4.66, 9.94, 19.91], [4.66, 8.04, 19.93], [3.1, 7.44, 20.8], [3.09, 5.55, 20.81], [6.22, 9.93, 22.61], [6.23, 8.05, 22.62], [4.66, 7.44, 23.43], [4.65, 5.57, 23.42], [9.3, 4.84, 6.73], [9.3, 3.09, 6.53], [7.75, 2.5, 7.3], [7.75, 0.6, 7.36], [7.75, 4.95, 9.21], [7.75, 3.06, 9.17], [6.2, 2.49, 10.05], [6.2, 0.59, 10.06], [9.3, 4.96, 11.85], [9.3, 3.07, 11.85], [7.75, 2.48, 12.75], [7.75, 0.58, 12.75], [7.75, 4.96, 14.54], [7.75, 3.07, 14.54], [6.2, 2.48, 15.43], [6.2, 0.58, 15.43], [9.3, 4.96, 17.22], [9.3, 3.07, 17.22], [7.75, 2.48, 18.12], [7.75, 0.58, 18.12], [7.75, 4.97, 19.9], [7.75, 3.07, 19.91], [6.21, 2.47, 20.8], [6.22, 0.58, 20.81], [9.25, 4.98, 22.6], [9.3, 3.1, 22.56], [7.79, 2.43, 23.41], [7.79, 0.59, 23.4], [9.3, 9.81, 6.73], [9.3, 8.06, 6.53], [7.75, 7.48, 7.3], [7.75, 5.58, 7.36], [7.75, 9.92, 9.21], [7.75, 8.04, 9.17], [6.2, 7.46, 10.05], [6.2, 5.56, 10.06], [9.3, 9.94, 11.85], [9.3, 8.04, 11.85], [7.75, 7.45, 12.75], [7.75, 5.55, 12.75], [7.75, 9.94, 14.54], [7.75, 8.04, 14.54], [6.2, 7.45, 15.43], [6.2, 5.55, 15.43], [9.3, 9.94, 17.22], [9.3, 8.04, 17.22], [7.75, 7.45, 18.12], [7.75, 5.55, 18.12], [7.76, 9.94, 19.91], [7.75, 8.04, 19.91], [6.21, 7.44, 20.8], [6.19, 5.55, 20.79], [0.06, 0.01, 22.6], [0.01, 8.07, 22.56], [7.79, 7.43, 23.46], [7.72, 5.6, 23.43], [2.33, 5.0, 38.27], [2.33, 2.0, 37.27], [3.8, 6.92, 37.2], [0.86, 6.91, 37.2], [4.62, 4.43, 37.18], [0.04, 4.43, 37.18], [2.33, 8.82, 36.1], [2.33, 5.61, 34.87], [8.52, 5.63, 34.9], [5.44, 5.63, 34.9], [9.29, 3.12, 34.87], [4.68, 3.12, 34.86], [2.33, 2.44, 33.71], [2.33, 9.23, 32.55], [3.87, 4.26, 32.55], [0.78, 4.26, 32.55], [0.0, 6.74, 32.55], [4.66, 6.74, 32.55], [2.33, 6.07, 31.38], [2.32, 2.9, 30.3], [3.87, 7.85, 30.18], [0.76, 7.85, 30.17], [4.68, 5.37, 30.25], [0.01, 5.37, 30.21], [2.3, 9.64, 29.02], [2.33, 6.4, 27.93], [8.5, 6.6, 27.94], [5.51, 6.59, 28.03], [0.14, 4.14, 27.79], [4.58, 4.12, 27.89], [2.41, 3.2, 26.44], [7.1, 4.99, 25.77], [4.07, 4.99, 25.36], [1.06, 5.19, 25.4], [0.12, 7.65, 25.55], [9.2, 2.67, 25.55], [6.98, 0.03, 38.27], [6.98, 6.98, 37.27], [8.46, 1.94, 37.2], [5.51, 1.94, 37.2], [9.27, 9.4, 37.18], [4.7, 9.4, 37.18], [6.98, 3.85, 36.1], [6.98, 0.64, 34.87], [3.87, 0.66, 34.9], [0.79, 0.66, 34.9], [4.64, 8.1, 34.87], [0.03, 8.09, 34.86], [6.98, 7.42, 33.71], [6.98, 4.26, 32.55], [8.52, 9.23, 32.55], [5.44, 9.23, 32.55], [4.66, 1.77, 32.55], [0.0, 1.77, 32.55], [6.98, 1.09, 31.38], [6.99, 7.87, 30.3], [8.55, 2.88, 30.17], [5.44, 2.88, 30.18], [9.3, 0.4, 30.21], [4.63, 0.4, 30.25], [7.01, 4.67, 29.03], [6.98, 1.43, 27.94], [3.8, 1.62, 28.03], [0.81, 1.63, 27.94], [4.74, 9.09, 27.89], [9.17, 9.11, 27.79], [6.91, 8.17, 26.44], [2.22, 0.02, 25.77], [8.25, 0.22, 25.4], [5.25, 0.02, 25.36], [4.99, 2.54, 25.81], [4.33, 7.51, 25.81]], "relaxed_positions_A": [[3.1, 4.84, 6.73], [3.1, 3.09, 6.53], [1.55, 2.5, 7.3], [1.55, 0.6, 7.36], [1.55, 4.95, 9.21], [1.55, 3.06, 9.17], [9.3, 2.49, 10.05], [9.3, 0.59, 10.06], [3.1, 4.96, 11.85], [3.1, 3.07, 11.85], [1.55, 2.48, 12.75], [1.55, 0.58, 12.75], [1.55, 4.96, 14.54], [1.55, 3.07, 14.54], [0.0, 2.48, 15.43], [0.0, 0.58, 15.43], [3.1, 4.96, 17.22], [3.1, 3.07, 17.22], [1.55, 2.48, 18.12], [1.55, 0.58, 18.12], [1.54, 4.97, 19.91], [1.56, 3.07, 19.91], [0.0, 2.48, 20.78], [0.01, 0.59, 20.79], [3.08, 4.97, 22.62], [3.08, 3.09, 22.63], [1.51, 2.48, 23.49], [1.59, 0.64, 23.45], [3.1, 9.81, 6.73], [3.1, 8.06, 6.53], [1.55, 7.48, 7.3], [1.55, 5.58, 7.36], [1.55, 9.92, 9.21], [1.55, 8.04, 9.17], [9.3, 7.46, 10.05], [9.3, 5.56, 10.06], [3.1, 9.94, 11.85], [3.1, 8.04, 11.85], [1.55, 7.45, 12.75], [1.55, 5.55, 12.75], [1.55, 9.94, 14.54], [1.55, 8.04, 14.54], [0.0, 7.45, 15.43], [0.0, 5.55, 15.43], [3.1, 9.94, 17.22], [3.1, 8.04, 17.22], [1.55, 7.45, 18.12], [1.55, 5.55, 18.12], [1.56, 9.94, 19.91], [1.56, 8.04, 19.91], [9.3, 7.45, 20.78], [9.29, 5.56, 20.79], [3.1, 0.03, 22.6], [3.08, 8.07, 22.63], [1.51, 7.42, 23.44], [1.51, 5.59, 23.4], [6.2, 4.84, 6.73], [6.2, 3.09, 6.53], [4.65, 2.5, 7.3], [4.65, 0.6, 7.36], [4.65, 4.95, 9.21], [4.65, 3.06, 9.17], [3.1, 2.49, 10.05], [3.1, 0.59, 10.06], [6.2, 4.96, 11.85], [6.2, 3.07, 11.85], [4.65, 2.48, 12.75], [4.65, 0.58, 12.75], [4.65, 4.96, 14.54], [4.65, 3.07, 14.54], [3.1, 2.48, 15.43], [3.1, 0.58, 15.43], [6.2, 4.96, 17.22], [6.2, 3.07, 17.22], [4.65, 2.48, 18.12], [4.65, 0.58, 18.12], [4.64, 4.97, 19.92], [4.65, 3.07, 19.93], [3.1, 2.48, 20.81], [3.11, 0.59, 20.8], [6.21, 5.0, 22.6], [6.23, 3.1, 22.63], [4.66, 2.48, 23.46], [4.67, 0.63, 23.41], [6.2, 9.81, 6.73], [6.2, 8.06, 6.53], [4.65, 7.48, 7.3], [4.65, 5.58, 7.36], [4.65, 9.92, 9.21], [4.65, 8.04, 9.17], [3.1, 7.46, 10.05], [3.1, 5.56, 10.06], [6.2, 9.94, 11.85], [6.2, 8.04, 11.85], [4.65, 7.45, 12.75], [4.65, 5.55, 12.75], [4.65, 9.94, 14.54], [4.65, 8.04, 14.54], [3.1, 7.45, 15.43], [3.1, 5.55, 15.43], [6.2, 9.94, 17.22], [6.2, 8.04, 17.22], [4.65, 7.45, 18.12], [4.65, 5.55, 18.12], [4.66, 9.94, 19.92], [4.65, 8.04, 19.93], [3.1, 7.45, 20.81], [3.09, 5.56, 20.81], [6.22, 9.94, 22.62], [6.22, 8.06, 22.63], [4.65, 7.46, 23.46], [4.64, 5.6, 23.41], [9.3, 4.84, 6.73], [9.3, 3.09, 6.53], [7.75, 2.5, 7.3], [7.75, 0.6, 7.36], [7.75, 4.95, 9.21], [7.75, 3.06, 9.17], [6.2, 2.49, 10.05], [6.2, 0.59, 10.06], [9.3, 4.96, 11.85], [9.3, 3.07, 11.85], [7.75, 2.48, 12.75], [7.75, 0.58, 12.75], [7.75, 4.96, 14.54], [7.75, 3.07, 14.54], [6.2, 2.48, 15.43], [6.2, 0.58, 15.43], [9.3, 4.96, 17.22], [9.3, 3.07, 17.22], [7.75, 2.48, 18.12], [7.75, 0.58, 18.12], [7.75, 4.97, 19.91], [7.75, 3.07, 19.91], [6.21, 2.48, 20.81], [6.22, 0.59, 20.81], [9.24, 4.99, 22.6], [9.3, 3.11, 22.56], [7.8, 2.45, 23.44], [7.79, 0.62, 23.4], [9.3, 9.81, 6.73], [9.3, 8.06, 6.53], [7.75, 7.48, 7.3], [7.75, 5.58, 7.36], [7.75, 9.92, 9.21], [7.75, 8.04, 9.17], [6.2, 7.46, 10.05], [6.2, 5.56, 10.06], [9.3, 9.94, 11.85], [9.3, 8.04, 11.85], [7.75, 7.45, 12.75], [7.75, 5.55, 12.75], [7.75, 9.94, 14.54], [7.75, 8.04, 14.54], [6.2, 7.45, 15.43], [6.2, 5.55, 15.43], [9.3, 9.94, 17.22], [9.3, 8.04, 17.22], [7.75, 7.45, 18.12], [7.75, 5.55, 18.12], [7.76, 9.94, 19.91], [7.75, 8.05, 19.91], [6.21, 7.45, 20.81], [6.19, 5.56, 20.8], [0.06, 0.02, 22.6], [0.0, 8.08, 22.56], [7.8, 7.45, 23.49], [7.72, 5.61, 23.45], [2.33, 4.96, 38.31], [2.33, 1.97, 37.31], [3.8, 6.88, 37.24], [0.86, 6.88, 37.24], [4.62, 4.39, 37.22], [0.05, 4.39, 37.22], [2.33, 8.78, 36.14], [2.33, 5.58, 34.9], [8.52, 5.59, 34.94], [5.44, 5.59, 34.93], [9.29, 3.09, 34.9], [4.68, 3.09, 34.9], [2.33, 2.41, 33.75], [2.33, 9.2, 32.59], [3.87, 4.23, 32.59], [0.79, 4.23, 32.59], [0.0, 6.71, 32.59], [4.66, 6.71, 32.59], [2.33, 6.03, 31.42], [2.33, 2.87, 30.34], [3.85, 7.82, 30.21], [0.78, 7.83, 30.21], [4.69, 5.33, 30.29], [0.01, 5.33, 30.25], [2.3, 9.61, 29.04], [2.32, 6.34, 27.95], [8.48, 6.61, 28.03], [5.5, 6.58, 28.09], [0.14, 4.13, 27.8], [4.6, 4.1, 27.9], [2.41, 3.18, 26.48], [7.1, 5.0, 25.81], [4.1, 4.93, 25.35], [1.03, 5.09, 25.37], [0.16, 7.56, 25.61], [9.15, 2.59, 25.61], [6.99, -0.01, 38.31], [6.99, 6.94, 37.31], [8.46, 1.91, 37.24], [5.52, 1.91, 37.24], [9.27, 9.36, 37.22], [4.7, 9.37, 37.22], [6.99, 3.81, 36.14], [6.98, 0.61, 34.9], [3.87, 0.62, 34.94], [0.79, 0.62, 34.93], [4.64, 8.06, 34.9], [0.03, 8.06, 34.9], [6.98, 7.38, 33.75], [6.98, 4.23, 32.59], [8.53, 9.2, 32.59], [5.44, 9.2, 32.59], [4.66, 1.74, 32.59], [0.0, 1.74, 32.59], [6.98, 1.06, 31.42], [6.98, 7.84, 30.34], [8.53, 2.85, 30.21], [5.46, 2.85, 30.21], [9.3, 0.36, 30.25], [4.62, 0.36, 30.29], [7.02, 4.64, 29.04], [6.99, 1.37, 27.95], [3.81, 1.61, 28.09], [0.83, 1.64, 28.03], [4.72, 9.07, 27.91], [9.18, 9.1, 27.8], [6.9, 8.15, 26.48], [2.21, 0.03, 25.81], [8.28, 0.12, 25.37], [5.21, -0.04, 25.35], [5.0, 2.48, 25.86], [4.31, 7.45, 25.86]], "largest_force_eV_per_A": 0.057}, "run_times": ["structure search with the learned potential PET-MAD and D3 (240 atoms): 647 s on 16 vCPUs (AMD EPYC).", "r²SCAN+rVV10 potentials and edges of a bulk crystal in our DFT code (4 atoms): 4 s on 16 vCPUs (AMD EPYC).", "HSE06 band edges of a bulk crystal in our DFT code (4 atoms): 8 s on 16 vCPUs (Intel Xeon).", "r²SCAN+rVV10 relaxation of a slab in our DFT code, 5 runs (72 to 240 atoms): 66 to 620 s each on 16 vCPUs (Intel Xeon).", "r²SCAN+rVV10 single point of a slab in our DFT code, 2 runs (240 atoms): 512 to 704 s each on 60 vCPUs (Intel Xeon).", "r²SCAN+rVV10 single point of a slab in our DFT code, 3 runs (72 to 168 atoms): 106 to 142 s each on 16 vCPUs (AMD EPYC, Intel Xeon)."]}